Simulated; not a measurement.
{"series": "Ordered monolayers: R = dodecyl; bare Ti(0001); 4.49 molecules per nm²", "what_changes": "the head", "about": "These values are gathered from the members' own records, and the series may have further members that aren't given here. A pair of members is compared in the methods that have both. The methods disagree on it if two put it in opposite orders, each by more than any stated margin, and it's otherwise too close to tell if one is within that margin. Signs are counted likewise. A percentage is null where the mean size is within the margin. Agreement between methods doesn't show that they're right.", "quantities": [{"quantity": "the energy of the equation, per molecule, in eV", "methods_and_checks": ["Plane-wave PAW DFT in VASP 6.6.1, at 0 K with no vibrations. rev-vdW-DF2 relaxed the structures, and r²SCAN+rVV10, optB88-vdW and BEEF-vdW are single points on those. These calculations missed our marks against measured monolayers, as their changes of work function are off by 69 to 87%, mostly too negative, and their energies are unchecked. A second, harder search of 55 random layers found a packing over 0.1 eV lower for 3 of them, by up to 0.3 eV (16%). It moved their changes of work function, which depend strongly on the packing, by about 0.14 eV (12%) on average, and by up to 1.6 eV."], "members": [{"member": "R–COOH → RCOO* + ½ H₂", "note": "A carboxylate has bent over, and binds through its carbon too, with two single C–O bonds. Its dipole is unlike the upright form's. A run with spin in rev-vdW-DF2, on the relaxations' k-points, kept 2.1 μB a cell, which the values leave out.", "rev-vdW-DF2": -5.83, "r²SCAN+rVV10": -6.33, "optB88-vdW": -6.35, "BEEF-vdW": -5.03}, {"member": "R–NH₂ → RNH₂*", "note": "A run with spin in rev-vdW-DF2, on the relaxations' k-points, kept 2.3 μB a cell, which the values leave out.", "rev-vdW-DF2": -2.03, "r²SCAN+rVV10": -2.16, "optB88-vdW": -2.45, "BEEF-vdW": -1.66}, {"member": "R–PO(OH)₂ → RPO₃H* + ½ H₂", "note": "A run with spin in rev-vdW-DF2, on the relaxations' k-points, kept 1.8 μB a cell, which the values leave out.", "rev-vdW-DF2": -4.79, "r²SCAN+rVV10": -5.15, "optB88-vdW": -5.36, "BEEF-vdW": -4.14}, {"member": "R–SH → RS* + ½ H₂", "note": "A run with spin in rev-vdW-DF2, on the relaxations' k-points, kept 1.9 μB a cell, which the values leave out.", "rev-vdW-DF2": -3.67, "r²SCAN+rVV10": -3.94, "optB88-vdW": -4.08, "BEEF-vdW": -3.14}], "agreement": {"margin": 0.1, "all methods": {"on_each_member's_sign": {"agree": 4, "disagree": 0}, "on_each_pair's_order": {"agree": 6, "disagree": 0}}, "r²SCAN+rVV10 against rev-vdW-DF2": {"on_each_member's_sign": {"agree": 4, "disagree": 0}, "on_each_pair's_order": {"agree": 6, "disagree": 0}, "mean_difference": -0.315, "mean_absolute_difference_as_percent_of_the_mean_size": 7.7, "mean_absolute_difference_in_changes_between_members_as_percent_of_their_mean_size": 9.6}, "optB88-vdW against rev-vdW-DF2": {"on_each_member's_sign": {"agree": 4, "disagree": 0}, "on_each_pair's_order": {"agree": 6, "disagree": 0}, "mean_difference": -0.48, "mean_absolute_difference_as_percent_of_the_mean_size": 11.8, "mean_absolute_difference_in_changes_between_members_as_percent_of_their_mean_size": 4.6}, "BEEF-vdW against rev-vdW-DF2": {"on_each_member's_sign": {"agree": 4, "disagree": 0}, "on_each_pair's_order": {"agree": 6, "disagree": 0}, "mean_difference": 0.587, "mean_absolute_difference_as_percent_of_the_mean_size": 14.4, "mean_absolute_difference_in_changes_between_members_as_percent_of_their_mean_size": 11.3}}}, {"quantity": "the change of work function, in eV", "methods_and_checks": ["Plane-wave PAW DFT in VASP 6.6.1, at 0 K with no vibrations. rev-vdW-DF2 relaxed the structures, and r²SCAN+rVV10, optB88-vdW and BEEF-vdW are single points on those. These calculations missed our marks against measured monolayers, as their changes of work function are off by 69 to 87%, mostly too negative, and their energies are unchecked. A second, harder search of 55 random layers found a packing over 0.1 eV lower for 3 of them, by up to 0.3 eV (16%). It moved their changes of work function, which depend strongly on the packing, by about 0.14 eV (12%) on average, and by up to 1.6 eV."], "members": [{"member": "R–COOH → RCOO* + ½ H₂", "note": "A carboxylate has bent over, and binds through its carbon too, with two single C–O bonds. Its dipole is unlike the upright form's. A run with spin in rev-vdW-DF2, on the relaxations' k-points, kept 2.1 μB a cell, which the values leave out.", "rev-vdW-DF2": -1.44, "r²SCAN+rVV10": -1.7, "optB88-vdW": -1.39, "BEEF-vdW": -1.3}, {"member": "R–NH₂ → RNH₂*", "note": "A run with spin in rev-vdW-DF2, on the relaxations' k-points, kept 2.3 μB a cell, which the values leave out.", "rev-vdW-DF2": -2.66, "r²SCAN+rVV10": -2.9, "optB88-vdW": -2.67, "BEEF-vdW": -2.61}, {"member": "R–PO(OH)₂ → RPO₃H* + ½ H₂", "note": "A run with spin in rev-vdW-DF2, on the relaxations' k-points, kept 1.8 μB a cell, which the values leave out.", "rev-vdW-DF2": -2.15, "r²SCAN+rVV10": -2.4, "optB88-vdW": -2.13, "BEEF-vdW": -2.03}, {"member": "R–SH → RS* + ½ H₂", "note": "A run with spin in rev-vdW-DF2, on the relaxations' k-points, kept 1.9 μB a cell, which the values leave out.", "rev-vdW-DF2": -1.93, "r²SCAN+rVV10": -2.17, "optB88-vdW": -1.91, "BEEF-vdW": -1.83}], "agreement": {"margin": 0.3, "all methods": {"on_each_member's_sign": {"agree": 4, "disagree": 0}, "on_each_pair's_order": {"agree": 5, "disagree": 0, "too_close_to_tell": 1}}, "r²SCAN+rVV10 against rev-vdW-DF2": {"on_each_member's_sign": {"agree": 4, "disagree": 0}, "on_each_pair's_order": {"agree": 5, "disagree": 0, "too_close_to_tell": 1}, "mean_difference": -0.247, "mean_absolute_difference_as_percent_of_the_mean_size": 12.1, "mean_absolute_difference_in_changes_between_members_as_percent_of_their_mean_size": 1.8}, "optB88-vdW against rev-vdW-DF2": {"on_each_member's_sign": {"agree": 4, "disagree": 0}, "on_each_pair's_order": {"agree": 5, "disagree": 0, "too_close_to_tell": 1}, "mean_difference": 0.02, "mean_absolute_difference_as_percent_of_the_mean_size": 1.2, "mean_absolute_difference_in_changes_between_members_as_percent_of_their_mean_size": 4.6}, "BEEF-vdW against rev-vdW-DF2": {"on_each_member's_sign": {"agree": 4, "disagree": 0}, "on_each_pair's_order": {"agree": 5, "disagree": 0, "too_close_to_tell": 1}, "mean_difference": 0.103, "mean_absolute_difference_as_percent_of_the_mean_size": 5.0, "mean_absolute_difference_in_changes_between_members_as_percent_of_their_mean_size": 7.5}}}]}